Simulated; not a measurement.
{"series": "Crystals of F and Rh", "what_changes": "the composition, and with it the structure", "about": "These values are gathered from the members' own records, and the series may have further members that aren't given here. A pair of members is compared in the methods that have both. The methods disagree on it if two put it in opposite orders, each by more than any stated margin, and it's otherwise too close to tell if one is within that margin. Signs are counted likewise. A percentage is null where the mean size is within the margin. Agreement between methods doesn't show that they're right.", "quantities": [{"quantity": "the static energy of formation from the elements, in eV an atom", "methods_and_checks": ["Plane-wave PAW DFT, with no Hubbard U or spin–orbit coupling. rev-vdW-DF2 made the structures, and the other functionals are single points on those. Each energy had a search for lower electronic states, and is extrapolated to no smearing. optB88-vdW is close kin to rev-vdW-DF2, so their agreement shows little, and RPBE has no dispersion, which leaves layered and molecular crystals strained or unbound. F is counted from the free molecule. This sort of solid hasn't been checked against measurements here."], "members": [{"member": "RhF5 in P2_1/c (14)", "rev-vdW-DF2": -1.414, "r²SCAN+rVV10": -1.556, "optB88-vdW": -1.482, "RPBE": -1.285}, {"member": "RhF3 in R-3c (167)", "rev-vdW-DF2": -1.605, "r²SCAN+rVV10": -1.837, "optB88-vdW": -1.702, "RPBE": -1.408}], "agreement": {"margin": 0.01, "all methods": {"on_each_member's_sign": {"agree": 2, "disagree": 0}, "on_each_pair's_order": {"agree": 1, "disagree": 0}}, "r²SCAN+rVV10 against rev-vdW-DF2": {"on_each_member's_sign": {"agree": 2, "disagree": 0}, "on_each_pair's_order": {"agree": 1, "disagree": 0}, "mean_difference": -0.187, "mean_absolute_difference_as_percent_of_the_mean_size": 12.4, "mean_absolute_difference_in_changes_between_members_as_percent_of_their_mean_size": 47.1}, "optB88-vdW against rev-vdW-DF2": {"on_each_member's_sign": {"agree": 2, "disagree": 0}, "on_each_pair's_order": {"agree": 1, "disagree": 0}, "mean_difference": -0.0825, "mean_absolute_difference_as_percent_of_the_mean_size": 5.5, "mean_absolute_difference_in_changes_between_members_as_percent_of_their_mean_size": 15.2}, "RPBE against rev-vdW-DF2": {"on_each_member's_sign": {"agree": 2, "disagree": 0}, "on_each_pair's_order": {"agree": 1, "disagree": 0}, "mean_difference": 0.163, "mean_absolute_difference_as_percent_of_the_mean_size": 10.8, "mean_absolute_difference_in_changes_between_members_as_percent_of_their_mean_size": 35.6}}}]}